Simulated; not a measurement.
{"series": "Core-level shifts of the host's atoms around a guest on a site of Ge next to As on a site of Ge in rutile GeO₂", "what_changes": "the guest and the charge, and with them at times the shape or the kind of site", "about": "These values are gathered from the members' own records, and the series may have further members that aren't given here. A pair of members is compared in the methods that have both. The methods disagree on it if two put it in opposite orders, each by more than any stated margin, and it's otherwise too close to tell if one is within that margin. Signs are counted likewise. A percentage is null where the mean size is within the margin. Agreement between methods doesn't show that they're right.", "quantities": [{"quantity": "the O 1s shift of any O that is bonded to H, or else of the defect's own O, or else of the one whose bonds it changes most, or if our count of bonds finds none, of the one within 5.5 Å that has the largest initial-state shift, against its own site in the perfect crystal (or, if it's on none, the mean of the sites), in eV", "methods_and_checks": ["Each is a ΔSCF shift in VASP, with a whole core hole, on r²SCAN's structure in a cell of 144 sites, and is positive for a higher binding energy. A small v is a vacancy. This method missed its lab check: r²SCAN's shifts of hosts' atoms were a mean 56% off those measured for the same bonds at surfaces, at interfaces and in films, mostly too large at charged defects and too small at neutral ones, and its shifts of guests were 89% off. That of Si–H in silicon had the wrong sign, and no metal's line was checked."], "members": [{"member": "Al_Ge–As_Ge(0)", "note": "The O is on or near a site of its own, 1.8 Å from the nearest part of the defect, and has 1 As at 1.80 Å, 1 Al at 1.91 Å and 1 Ge at 1.93 Å. Another O's initial-state shift in r²SCAN is the other way, -0.66 eV against this one's +0.03.", "r²SCAN": 0.12, "HSE06": 0.11, "PBEsol": 0.09}, {"member": "As_Ge–As_Ge(0)", "note": "The O is on or near a site of its own, 1.8 Å from the nearest part of the defect, and has 2 As at 1.77 to 2.14 Å and 1 Ge at 1.89 Å. Another O's initial-state shift in r²SCAN is the other way, +0.46 eV against this one's -0.15.", "r²SCAN": -0.47, "HSE06": -0.54, "PBEsol": -0.39}], "agreement": {"margin": 0.1, "all methods": {"on_each_member's_sign": {"agree": 1, "disagree": 0, "too_close_to_tell": 1}, "on_each_pair's_order": {"agree": 1, "disagree": 0}}, "HSE06 against r²SCAN": {"on_each_member's_sign": {"agree": 2, "disagree": 0}, "on_each_pair's_order": {"agree": 1, "disagree": 0}, "mean_difference": -0.04, "mean_absolute_difference_as_percent_of_the_mean_size": 13.6, "mean_absolute_difference_in_changes_between_members_as_percent_of_their_mean_size": 10.2}, "PBEsol against r²SCAN": {"on_each_member's_sign": {"agree": 1, "disagree": 0, "too_close_to_tell": 1}, "on_each_pair's_order": {"agree": 1, "disagree": 0}, "mean_difference": 0.025, "mean_absolute_difference_as_percent_of_the_mean_size": 18.6, "mean_absolute_difference_in_changes_between_members_as_percent_of_their_mean_size": 18.6}}}]}